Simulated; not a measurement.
{"formula": "Pd5GaBi", "space_group": "P4/mmm", "property": "Bader charges", "method": {"name": "r²SCAN, with Bader's analysis of the density", "program": "our DFT code", "known_error": "In our tests on over 100 crystals, our DFT code's and VASP's mean charges of an element differed by 0.01 e in the median, and by about 0.3 e at most, in perchlorates, where our DFT code's match a calculation with all the electrons."}, "notes": ["A Bader charge is not an oxidation state: in a salt it's usually smaller, and in an alloy it also counts how the atoms share the space.", "Our own script averages the atoms' charges, and gives any maximum of the density on a bond between two like atoms of a non-metal or metalloid to those atoms.", "Electrons between the atoms, as in an electride, count as an atom's unless the density has a maximum there.", "The values leave out spin–orbit coupling."], "values": {"mean_charges_e": {"Pd": -0.24, "Ga": 0.7, "Bi": 0.5}, "mean_basin_volumes_Å3": {"Pd": 17.1, "Ga": 12.0, "Bi": 22.4}}, "structure": {"cell": {"a": 3.983, "c": 7.561}, "sites": [["Pd", "1a", 0, 0, 0], ["Pd", "4i", 0, 0.5, 0.2446], ["Ga", "1c", 0.5, 0.5, 0], ["Bi", "1b", 0, 0, 0.5]], "relaxed_in": "r²SCAN", "starting_structure": "a guess, made by putting other elements into another crystal's structure, and relaxing or resizing it with learned potentials"}, "ground_state": {"method": "r²SCAN", "program": "our DFT code", "energy_above_hull_meV_per_atom": 33, "magnetic_order": "none"}, "run_times": {"this_property": ["Our DFT code, r²SCAN single point with Bader charges (7 atoms, 810 k-points): 18 s on 4 vCPUs (AMD EPYC)."]}}